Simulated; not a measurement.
{"formula": "SrNp2S5", "space_group": "P2_1/c", "property": "orbital make-up of the electronic states", "method": {"name": "r²SCAN, with Löwdin's projections of the states", "program": "our DFT code", "known_error": "In our tests on 61 crystals, our DFT code and VASP agreed within 0.05 eV on a centre and 1 point on a share nine times in ten, but another choice of orbitals often changes a share by 10 to 60% of itself, and typically moves a centre by 0.1 eV, or by 0.3 for an early metal's d and 0.7 for a metal's p."}, "notes": ["Our DFT code projects the states on free atoms' orbitals, made orthogonal by Löwdin's method, and our own script averages over energy, so counts and shares are approximate.", "A shell's centre is the mean energy of the middle 80% of its filled states, over all its element's atoms, and its marks are the means around their 10% and 90% points. Its count includes its share of the bonds, so a formally empty shell has one too.", "Energies are from the valence-band top, and states are counted down to −12 eV, or −17 for Np 6d and S 3p. A shell may have gaps between its marks, so its centre is a mean and needn't be a level. Weight in a distant band can pull a mark far out, and the centre too.", "In reality the 5f states of Np are much changed by spin–orbit coupling and by correlation, which are left out, so their figures are only a rough guide.", "The shares of the highest filled and the lowest empty state are means over any states that are degenerate with them. Those within 0.3 eV can differ, since a flatter band nearby can outweigh that state.", "The rest of the states lies in shells that aren't named, such as most elements' outer s, or in no orbital, as between the atoms. Most metals' empty p shells aren't projected on, so their neighbours' counts and shares take in part of that weight.", "The empty d shell of Sr is projected on for the shares, and not for the counts.", "The d shells of Sr and Np are wide enough to take in part of the neighbours' states, so their weight in the filled states can be too high.", "The remaining notes are on the crystal's structure and ground state.", "A partly filled 5f shell has several states in r²SCAN, and a calculation can end in one that is up to 0.1 eV per atom above the lowest, with another gap and another ranking of the magnetic orders.", "The ground state's moments on neptunium are the spins alone, without the orbital moments that spin–orbit coupling brings. The real moments on neptunium, and their order, may be quite different, or they may vanish.", "r²SCAN puts the filled 5f levels of neptunium too high and the empty ones too low, so the real gap may be much wider than r²SCAN's.", "r²SCAN can choose the wrong magnetic order, or give one to a crystal that really has none."], "caution": "The crystal's structure or ground state is in some doubt; see the notes after the results.", "values": {"filled_shells": {"Np 6d": {"electrons_per_atom": 2.3, "centre_eV": null, "lower_mark_eV": null, "upper_mark_eV": -1.4}, "Np 5f": {"electrons_per_atom": 3.9, "centre_eV": -0.96, "lower_mark_eV": -2.3, "upper_mark_eV": -0.3}, "S 3p": {"electrons_per_atom": 4.6, "centre_eV": -2.31, "lower_mark_eV": -3.9, "upper_mark_eV": -0.8}}, "shares_within_0.3_eV_of_the_valence_band_top_percent": {"Np 5f": 62, "S 3p": 32, "Np 6d": 3, "Sr 4d": 1, "the rest": 2}, "shares_within_0.3_eV_of_the_conduction_band_bottom_percent": {"Np 5f": 88, "S 3p": 5, "Np 6d": 4, "Sr 4d": 1, "the rest": 1}, "shares_of_the_highest_filled_state_percent": {"Np 5f": 55, "S 3p": 40, "Np 6d": 2, "Sr 4d": 1, "the rest": 2}, "shares_of_the_lowest_empty_state_percent": {"Np 5f": 90, "S 3p": 5, "Np 6d": 3, "the rest": 1}, "other_spins_edge_below_the_valence_band_top_eV": 0.25, "other_spins_edge_above_the_conduction_band_bottom_eV": 1.09, "top_and_bottom_have_opposite_spins": false}, "structure": {"cell": {"a": 8.293, "b": 7.475, "c": 11.793, "beta": 90.35}, "sites": [["Sr", "4e", 0.0068, 0.0482, 0.3291], ["Np", "4e", 0.2505, 0.5577, 0.4947], ["Np", "4e", 0.4996, 0.5121, 0.1762], ["S", "4e", 0.0352, 0.1797, 0.0786], ["S", "4e", 0.2662, 0.6883, 0.7136], ["S", "4e", 0.275, 0.1644, 0.8119], ["S", "4e", 0.2863, 0.547, 0.9984], ["S", "4e", 0.4628, 0.1599, 0.1024]], "relaxed_in": "r²SCAN", "starting_structure": "a guess, made by putting other elements into another crystal's structure, and relaxing or resizing it with learned potentials"}, "ground_state": {"method": "r²SCAN", "program": "our DFT code", "energy_above_hull_meV_per_atom": 0, "magnetic_order": "ferromagnetic"}, "notes_on_the_results": {"notes": ["Part of Np 6d lies far down, among the s bands, which pull its lower mark down to −12.0 eV, and can pull its centre too, which comes out at −4.46 eV, so neither is given as a value.", "The remaining notes are on the crystal's structure and ground state.", "The ground state's band edges weren't searched for again with spin–orbit coupling, so its gap with that may be too wide."]}, "run_times": {"this_property": ["Our DFT code, r²SCAN single point with density of states, 2 runs (32 atoms, 48 k-points, 280-point k-mesh for the density of states, spin-polarised): 11 min each on 32 vCPUs (Intel Xeon).", "Of these, the runs added for the analysis of the shells (methods run: r²SCAN) used 5.9 vCPU-hours.", "Of these, the runs added for the analysis of the band edges (methods run: r²SCAN) used 5.6 vCPU-hours.", "A calculation may also rest on runs that weren't added for it."]}}